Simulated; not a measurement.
{"formula": "FrAuBr3", "space_group": "I4/mmm", "property": "effective masses", "method": {"name": "r²SCAN+rVV10 without spin–orbit coupling or phonons, as the bare bands' conductivity masses, averaged over each edge's carriers at 300 K", "program": "The DFT code and BoltzTraP2 26.3.1", "known_error": "We have no test on the edges of a gap that may lie between d levels, whose masses depend strongly on the functional."}, "notes": ["A carrier's mass is the harmonic mean over directions.", "The distance to the next band is the least at one k-point, among the states within 0.1 eV of the edge.", "Values are capped at 50 mₑ. A heavier mass is only rough, and the interpolation's noise can make it far too light.", "Coordinates of k are in the reciprocal axes of the conventional cell.", "The remaining notes are on the crystal's structure and ground state.", "Nearly all the compounds of Fr from which the hull is built are copies of like elements' compounds, so a missing competing phase is likelier than usual."], "caution": "The crystal's structure or ground state is in some doubt; see the notes after the results.", "values": {"electron_mass_mₑ": 0.21, "electron_masses_by_direction_mₑ": {"in the ab plane": 0.14, "along c": "over 50"}, "electron_density_of_states_mass_mₑ": 1.5, "effective_density_of_conduction_states_at_300_K_per_cm3": 4.8e+19, "conduction_bottom_at": "near k = (0.5, 0, 0.14)", "distance_to_the_next_conduction_band_eV": 2.5, "hole_mass_mₑ": 0.2, "hole_masses_by_direction_mₑ": {"in the ab plane": 0.14, "along c": 1.2}, "hole_density_of_states_mass_mₑ": 0.8, "effective_density_of_valence_states_at_300_K_per_cm3": 1.8e+19, "valence_top_at": "near k = (0.42, 0, 0.02)", "distance_to_the_next_valence_band_eV": 0.75}, "structure": {"cell": {"a": 7.726, "c": 11.339}, "sites": [["Fr", "4d", 0, 0.5, 0.25], ["Au", "2a", 0, 0, 0], ["Au", "2b", 0, 0, 0.5], ["Br", "4e", 0, 0, 0.2156], ["Br", "8h", 0.272, 0.272, 0]], "relaxed_in": "r²SCAN+rVV10", "starting_structure": "a guess, made by putting other elements into another crystal's structure, with its cell estimated from like compounds, by learned potentials and a fit to DFT's volumes"}, "ground_state": {"method": "r²SCAN+rVV10", "program": "dft", "energy_above_hull_meV_per_atom": 0, "magnetic_order": "none"}, "notes_on_the_results": {"notes": ["Electrons, whose edge lies at a point near k = (0.5, 0, 0.14): 0.14 mₑ in the ab plane and 280 along c, with a harmonic mean of 0.21. Their density-of-states mass, with all bands and valleys, is 1.54 mₑ. At the edge's own wavevector, the next band lies 2.93 eV higher. Among the states within 0.1 eV of the edge, that vertical distance falls to about 2.50 eV.", "The remaining notes are on the crystal's structure and ground state.", "The crystal's relaxation began in space group C2/m with 10 atoms in the primitive cell, and ended within 0.03 Å of the higher symmetry of space group I4/mmm.", "In our tests on compounds of Rh, Ir, Pd, Pt or Au with oxygen or a halogen, so narrow a gap in r²SCAN+rVV10 was typically 45 to 65% narrower than HSE06's, which may itself be too wide."]}, "run_times": {"this_property": ["r²SCAN+rVV10 single point with band energies, 6 runs (10 atoms, 72 k-points): from 16 s (bands at 50 k-points) to 61 s (bands at 246 k-points) on 16 vCPUs, summing to 3.7 min.", "r²SCAN+rVV10 single point with band energies (10 atoms, 72 k-points, bands at 2 k-points): 45 s on 4 vCPUs (Intel Xeon).", "BoltzTraP2, band interpolation and Boltzmann transport (10 atoms, 2 bands, 672 irreducible k-points): 23 s on 4 vCPUs (AMD EPYC).", "Together these used 64 vCPU-minutes."]}}